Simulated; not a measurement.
{"series": "The size of Cr on a site of Zn in crystals with a gap, at the charge +1", "what_changes": "the host", "about": "These values are gathered from the members' own records, and the series may have further members that aren't given here. A pair of members is compared in the methods that have both. The methods disagree on it if two put it in opposite orders, each by more than any stated margin, and it's otherwise too close to tell if one is within that margin. Signs are counted likewise. A percentage is null where the mean size is within the margin. Agreement between methods doesn't show that they're right.", "quantities": [{"quantity": "the relaxation volume with the Fermi level tied to the conduction band's edge, in Å³", "methods_and_checks": ["Plane-wave PAW DFT, from supercells' stresses, with each method on its own lattice. Against measurements, and as a share of their mean size, HSE06 missed the volumes of 12 dopants in Si, Ge, GaAs and diamond by 20% on average, the pressure shifts of 16 levels in Si, Ge, GaAs and InP by 19%, and the traceless dipoles of 6 defects in Si and diamond by 26%, with every clear sign right. Most of those levels' shifts are largely the band's own. No other host was checked, and so no oxide or nitride."], "members": [{"member": "wurtzite ZnO", "HSE06": 4.5, "DD-r²SCAN": 4.5, "r²SCAN": 4.0}, {"member": "zinc-blende ZnS", "HSE06": 13.7, "DD-r²SCAN": 14.0, "r²SCAN": 13.1}, {"member": "zinc-blende ZnSe", "HSE06": 15.8, "DD-r²SCAN": 16.0, "r²SCAN": 14.9}, {"member": "zinc-blende ZnTe", "HSE06": 23.8, "DD-r²SCAN": 23.7, "r²SCAN": 22.1}], "agreement": {"margin": 0.7, "all methods": {"on_each_member's_sign": {"agree": 4, "disagree": 0}, "on_each_pair's_order": {"agree": 6, "disagree": 0}}, "DD-r²SCAN against HSE06": {"on_each_member's_sign": {"agree": 4, "disagree": 0}, "on_each_pair's_order": {"agree": 6, "disagree": 0}, "mean_difference": 0.1, "mean_absolute_difference_as_percent_of_the_mean_size": 1.0, "mean_absolute_difference_in_changes_between_members_as_percent_of_their_mean_size": 2.3}, "r²SCAN against HSE06": {"on_each_member's_sign": {"agree": 4, "disagree": 0}, "on_each_pair's_order": {"agree": 6, "disagree": 0}, "mean_difference": -0.925, "mean_absolute_difference_as_percent_of_the_mean_size": 6.4, "mean_absolute_difference_in_changes_between_members_as_percent_of_their_mean_size": 6.5}}}]}